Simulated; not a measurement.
{"subject": "Segregation of In to the (11-24)[1-100] symmetric tilt boundary of Ru (hcp)", "series": ["Guests at the (11-24)[1-100] symmetric tilt boundary of Ru (hcp), in which the guest changes", "In at the grain boundaries of Ru (hcp), in which the boundary changes", "In at the (11-24)[1-100] symmetric tilt boundary of hcp metals, in which the host changes"], "method": "Plane-wave PAW r²SCAN, at a cutoff of 450 eV, with no spin–orbit coupling, zero-point energy or entropy. The periodic cell has 120 sites and one guest for every 0.65 nm² of the boundary, 8.3 Å from its images. Its size is fixed, and its second boundary, whose atoms are held, is 12.9 Å away. The learned potential PET-MAD proposed forms at the boundary from 20 starts. r²SCAN relaxed 5 of those forms, mostly the likeliest to be lowest. The perfect crystal, in a cell of 96 sites, was searched likewise. The starts had the guest both on sites and in holes, and an atom that it replaces goes to the perfect crystal. A guest beside a vacancy wasn't tried, and a large one may lie lower there. Relaxations ran to 0.015 eV/Å, looser than the program's default, on 6 k-points with a Gaussian smearing of 0.25 eV. Each energy is a single point on 34 k-points, at a smearing of 0.15 eV, with a search for lower electronic states, extrapolated to no smearing. In those the program solves a few k-points and interpolates to the rest, which isn't its default, and the search's trials take a coarser mesh. The other cells' meshes are about as dense. The other methods are such single points on r²SCAN's lowest structures, scaled to their own volume of Ru: PBEsol (360 eV, lengths × 0.9954) and RPBE (360 eV, lengths × 1.0116). Neighbours are an element's atoms up to 1.25 times as far as its nearest. A segregation energy is a form's energy less that of the guest's lowest form in the perfect crystal, so a negative one means that the boundary binds it. Whether the guest would dissolve or precipitate isn't tested.", "known_errors": "In our tests on 14 cases in metals, twice the area moved the lowest segregation energy by 0.04 eV on average (6% of the mean size, and at most 0.20 eV), and the change in the work of separation by 0.05 eV on average (5% of the mean size, and at most 0.39 eV). Harder searches on other potentials found a form over 0.05 eV lower, in the bulk or at the boundary, in none of 40 random cases, and on the faces in 1 of 40.", "lab_check": "This sort missed its lab check, of segregation energies in metals. Differences between guests' enthalpies in one metal were off by 0.43 eV, or 139% of their measured size. The median of three of our higher-energy boundaries stood for a polycrystal. Ours is the lowest site's energy at 0 K, while a measurement is made hot, and averages over many sites.", "clean_boundary": {"method": "r²SCAN", "crystal": "hcp", "disorientation_deg": 76.47, "energy_J_m2": 1.985, "excess_volume_A": 0.33, "work_of_separation_J_m2": 5.03, "roomiest_hole_radius_A": 2.19, "roomiest_hole_radius_in_the_bulk_A": 1.89, "repeat_in_coincidence_cells": 1, "found_by": "A search of 1,062 trials on interatomic potentials, ranked by the learned PET-MAD, varied the grains' slide, the boundary's number of atoms and its repeat, at the crystal's composition. r²SCAN relaxed the lowest candidates, and this is the lowest of those that ended soundly, or the simplest that ties with it."}, "in_the_perfect_crystal": [{"form": "in place of Ru", "r²SCAN": {"site_without_the_guest": {"neighbours": "12 Ru at a mean 2.67 Å", "Voronoi_volume_A3": 13.5}, "guest_to_neighbours_A": {"Ru": [2.72, 2.72, 2.72, 2.72, 2.72, 2.72, 2.76, 2.76, 2.76, 2.76, 2.76, 2.77]}, "guest_Voronoi_volume_A3": 14.6, "largest_move_of_the_host_A": 0.08, "guest_Bader_charge_e": 0.59}}], "at_the_boundary": [{"form": "in place of Ru, on the plane (the roomiest site)", "such_places_per_nm2": 6.2, "r²SCAN": {"site_without_the_guest": {"neighbours": "12 Ru at a mean 2.77 Å", "Voronoi_volume_A3": 15.5}, "guest_to_neighbours_A": {"Ru": [2.8, 2.8, 2.82, 2.82, 2.84, 2.84, 2.84, 2.84, 2.85, 2.85, 2.86, 2.86]}, "guest_Voronoi_volume_A3": 16.7, "largest_move_of_the_host_A": 0.11, "guest_Bader_charge_e": 0.55, "segregation_energy_eV": -1.31}}, {"form": "in place of Ru, 1.8 Å from the plane", "such_places_per_nm2": 12.4, "r²SCAN": {"site_without_the_guest": {"neighbours": "11 Ru at a mean 2.68 Å", "Voronoi_volume_A3": 14.6}, "guest_to_neighbours_A": {"Ru": [2.67, 2.71, 2.73, 2.75, 2.76, 2.81, 2.81, 2.81, 2.91, 2.93, 2.96]}, "guest_Voronoi_volume_A3": 16.4, "largest_move_of_the_host_A": 0.21, "guest_Bader_charge_e": 0.6}}, {"form": "in place of Ru, 1.2 Å from the plane", "such_places_per_nm2": 12.4, "r²SCAN": {"site_without_the_guest": {"neighbours": "10 Ru at a mean 2.63 Å", "Voronoi_volume_A3": 14.0}, "guest_to_neighbours_A": {"Ru": [2.46, 2.62, 2.64, 2.67, 2.72, 2.73, 2.74, 2.81, 2.83, 2.88]}, "guest_Voronoi_volume_A3": 15.4, "largest_move_of_the_host_A": 0.14, "guest_Bader_charge_e": 0.51}}, {"form": "in place of Ru, 3.6 Å from the plane (the tightest site)", "such_places_per_nm2": 12.4, "r²SCAN": {"site_without_the_guest": {"neighbours": "12 Ru at a mean 2.67 Å", "Voronoi_volume_A3": 13.4}, "guest_to_neighbours_A": {"Ru": [2.62, 2.66, 2.69, 2.71, 2.72, 2.75, 2.76, 2.77, 2.78, 2.8, 2.84, 2.84]}, "guest_Voronoi_volume_A3": 14.6, "largest_move_of_the_host_A": 0.13, "guest_Bader_charge_e": 0.59}}, {"form": "in place of Ru, 2.6 Å from the plane", "such_places_per_nm2": 12.4, "r²SCAN": {"site_without_the_guest": {"neighbours": "12 Ru at a mean 2.68 Å", "Voronoi_volume_A3": 13.6}, "guest_to_neighbours_A": {"Ru": [2.63, 2.67, 2.72, 2.73, 2.73, 2.74, 2.74, 2.75, 2.78, 2.81, 2.83, 2.88]}, "guest_Voronoi_volume_A3": 14.7, "largest_move_of_the_host_A": 0.17, "guest_Bader_charge_e": 0.57}}], "lowest_form": {"segregation_energy_eV": {"r²SCAN": -1.31, "PBEsol": -1.35, "RPBE": -1.26}, "agreement": "The methods agree on the sign. In r²SCAN, PBEsol and RPBE the boundary binds the guest. They span 0.09 eV, or 7% of the largest."}, "cohesion": {"method": "The cell is parted at the weakest cut that was found for the clean boundary (others may be as weak) by 13 Å of vacuum, with a dipole correction, and relaxed. The change in the work of separation is the guest's energy on the faces less that in its lowest form at the boundary (Rice and Wang's measure), so a positive one strengthens it and a negative one embrittles it. This is ideal brittle parting, with no plasticity, and it matters only as far as the guest gathers there. r²SCAN relaxed 2 of the potential's forms on the faces. Some places that would also draw an added Ru atom out of the perfect crystal aren't counted for an added guest.", "lab_check": "This sort passed its lab check, of the sign of a guest's effect on cohesion in metals. Most of those measurements are loose, and the size of the change is unchecked.", "doubts": ["Some of these results are doubtful; see the notes after them."], "with_the_guest_in_its_lowest_form_on_or_just_under_either_face": {"form": "1.2 Å beyond the outermost plane of a face, with one Ru site left empty on the other face", "r²SCAN": {"site_without_the_guest": {"neighbours": "6 Ru at a mean 2.60 Å"}, "guest_to_neighbours_A": {"Ru": [2.78, 2.81, 2.82, 2.84, 2.86, 2.87]}, "largest_move_of_the_host_A": 0.08, "guest_Bader_charge_e": 0.27, "change_in_work_function_eV": 0.12, "segregation_energy_eV": -3.0}, "change_in_work_of_separation_eV_per_guest": {"r²SCAN": -1.69, "PBEsol": -1.92, "RPBE": -1.77}, "at_this_coverage": {"r²SCAN": {"J_m2": -0.42, "percent_of_the_clean_work": -8.3}}, "agreement": "The methods agree on the sign. In r²SCAN, PBEsol and RPBE it lowers the work of separation of the boundary. They span 0.23 eV, or 12% of the largest."}, "with_the_guest_left_where_that_cut_finds_it": "the same form", "notes_on_the_results": {"doubts": ["In r²SCAN, on the faces, the cell without the guest is magnetic, which may be an artefact."]}}, "structure": {"about": "The lowest form at the boundary, relaxed in r²SCAN, in Å, from the guest outwards. The boundary is normal to z.", "cell": [[4.684, -6.886, 0.0], [4.684, 6.886, 0.0], [0.0, 0.0, 25.767]], "atoms": "In 0.00 0.00 0.00; Ru 0.02 -2.09 1.87; Ru 0.02 -2.09 -1.87; Ru -1.54 1.41 -1.89; Ru -1.54 1.41 1.89; Ru 0.81 0.32 2.70; Ru 0.81 0.32 -2.70; Ru -2.37 -1.05 1.17; Ru -2.37 -1.05 -1.17; Ru 0.81 2.47 -1.17; Ru 0.81 2.47 1.17; Ru 2.40 -1.03 -1.17; Ru 2.40 -1.03 1.17; Ru -1.53 3.40 0.00; Ru -1.52 -3.49 0.00; Ru 3.16 1.40 1.80; Ru 3.16 1.40 -1.80; Ru -1.50 -0.74 3.57; Ru -1.50 -0.74 -3.57; Ru 0.01 2.69 3.58; Ru 0.00 2.69 -3.58; Ru -2.28 -3.14 2.64; Ru 0.82 -4.47 1.16; Ru -2.28 -3.14 -2.64; Ru 0.82 -4.48 -1.16; Ru -3.91 0.31 2.64; Ru -3.91 0.31 -2.64; Ru 2.39 -3.14 2.63; Ru 2.39 -3.14 -2.63; Ru 0.81 -1.82 4.36; Ru 0.81 -1.82 -4.37; Ru 3.18 -0.75 3.58; Ru 3.18 -0.75 -3.58; Ru -0.01 4.86 -1.79; Ru -0.01 4.86 1.79; Ru -2.32 1.63 4.37; Ru -2.32 1.63 -4.37; Ru 2.38 1.63 4.36; Ru 2.38 1.63 -4.36; Ru 0.03 0.57 5.22; Ru 0.03 0.57 -5.22; Ru 0.00 -4.18 3.56; Ru -0.01 -4.18 -3.56; Ru -1.54 -2.88 5.20; Ru -1.54 -2.88 -5.21; Ru -2.31 -0.50 6.02; Ru -2.31 -0.50 -6.02; Ru 2.37 -0.50 6.03; Ru 2.37 -0.50 -6.03; Ru 0.81 5.07 -4.35; Ru 0.81 5.07 4.35; Ru -1.54 4.01 5.20; Ru -1.54 4.01 -5.21; Ru 0.82 2.94 6.03; Ru 0.82 2.94 -6.03; Ru 0.01 6.86 0.00; Ru 0.03 -1.55 6.89; Ru 0.03 -1.55 -6.89; Ru 0.81 -3.95 6.03; Ru 0.81 -3.95 -6.03; Ru -1.52 1.89 6.88; Ru -1.52 1.89 -6.88; Ru 0.81 0.82 7.71; Ru 0.81 0.82 -7.71; Ru 3.16 1.89 6.89; Ru 3.16 1.89 -6.89; Ru 0.04 -6.32 5.21; Ru 0.04 -6.32 -5.21; Ru -2.30 -2.62 7.71; Ru -2.30 -2.62 -7.71; Ru 2.38 -2.62 -7.71; Ru 2.38 -2.62 7.71; Ru -3.88 0.82 7.70; Ru -3.88 0.82 -7.71; Ru -1.53 -0.23 8.56; Ru -1.53 -0.23 -8.56; Ru 0.03 5.33 6.88; Ru 0.03 5.33 -6.88; Ru 3.15 -0.23 8.56; Ru 3.15 -0.23 -8.56; Ru 0.03 3.21 8.56; Ru 0.03 3.21 -8.56; Ru 0.03 -3.68 8.56; Ru 0.03 -3.68 -8.56; Ru 0.85 -1.30 9.33; Ru 0.85 -1.30 -9.33; Ru 2.34 2.15 9.33; Ru -2.35 2.14 9.33; Ru 2.33 2.15 -9.33; Ru -2.35 2.15 -9.33; Ru 0.06 1.09 10.27; Ru 0.06 1.09 -10.27; Ru -1.56 -2.36 10.27; Ru -1.56 -2.36 -10.27; Ru 0.85 5.59 9.33; Ru 0.85 5.59 -9.33; Ru -1.56 4.53 10.27; Ru -1.56 4.53 -10.27; Ru -2.33 -0.02 11.10; Ru -2.33 -0.02 -11.10; Ru 2.36 -0.02 11.10; Ru 2.36 -0.02 -11.10; Ru 0.83 3.42 11.10; Ru 0.83 3.42 -11.10; Ru 0.83 -3.46 11.10; Ru 0.83 -3.46 -11.10; Ru 0.03 -1.04 11.72; Ru 0.03 -1.04 -11.72; Ru 0.06 -5.80 10.27; Ru 0.06 -5.80 -10.27; Ru -1.53 2.41 11.72; Ru -1.53 2.41 -11.72; Ru -1.53 -4.48 11.72; Ru -1.53 -4.48 -11.72; Ru 0.82 1.41 12.88; Ru 0.03 5.85 11.72; Ru 0.03 5.85 -11.72; Ru -2.32 -2.03 12.88; Ru 2.37 -2.03 12.88; Ru 0.82 -5.47 12.88"}, "run_times": ["relaxations with the learned potential PET-MAD, which propose the guest's sites, 3 runs (96 to 120 atoms): 90 to 186 s each on 16 vCPUs (AMD EPYC).", "r²SCAN relaxation, 11 runs (96 to 120 atoms): 79 to 690 s each on 8 vCPUs (AMD EPYC, AMD EPYC 9755, Intel Xeon).", "r²SCAN single point, with a search for lower electronic states, in the DFT code, 2 runs (96 atoms): 659 to 3,491 s each on 8 vCPUs (AMD EPYC, Intel Xeon).", "PBEsol stresses of the perfect crystal, for its lattice, in the DFT code (2 atoms): 13 s on 16 vCPUs (AMD EPYC).", "PBEsol single point, with a search for lower electronic states, in the DFT code, 2 runs (96 atoms): 295 to 396 s each on 8 vCPUs (AMD EPYC, Intel Xeon).", "RPBE stresses of the perfect crystal, for its lattice, in the DFT code (2 atoms): 13 s on 16 vCPUs (AMD EPYC).", "RPBE single point, with a search for lower electronic states, in the DFT code, 2 runs (96 atoms): 255 to 1,150 s each on 8 vCPUs (AMD EPYC, Intel Xeon).", "r²SCAN single point, with a search for lower electronic states, in the DFT code, 2 runs (120 atoms): 40 to 103 s each on one H200.", "r²SCAN single point, with a search for lower electronic states, in the DFT code, 5 runs (120 atoms): 645 to 1,065 s each on 16 vCPUs (AMD EPYC, Intel Xeon).", "PBEsol single point, with a search for lower electronic states, in the DFT code, 2 runs (120 atoms): 270 to 329 s each on 16 vCPUs (AMD EPYC).", "RPBE single point, with a search for lower electronic states, in the DFT code, 2 runs (120 atoms): 273 to 363 s each on 16 vCPUs (AMD EPYC).", "r²SCAN relaxation, 3 runs (120 atoms): 705 to 1,120 s each on 16 vCPUs (AMD EPYC).", "r²SCAN relaxation (120 atoms): 90 s on one H100.", "r²SCAN single point, with a search for lower electronic states, in the DFT code, 2 runs (120 atoms): 116 to 144 s each on one H100.", "PBEsol single point, with a search for lower electronic states, in the DFT code (120 atoms): 34 s on one H100.", "PBEsol single point, with a search for lower electronic states, in the DFT code (120 atoms): 29 s on one H200.", "RPBE single point, with a search for lower electronic states, in the DFT code (120 atoms): 38 s on one H100.", "RPBE single point, with a search for lower electronic states, in the DFT code (120 atoms): 47 s on one H200."]}